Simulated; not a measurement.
{"reaction": "RuCl2(CO)2 + SiH2Cl2 → RuH(SiHCl2)Cl2(CO)2", "what": "Oxidative addition in the gas: the metal inserts into the Si–H bond of SiH2Cl2.", "about": "One reaction of two uncharged molecules in the gas. The first is a precursor for atomic layer or chemical vapour deposition, a fragment of one or the product of its earlier exchanges, and the other a co-reactant, etchant, by-product or radical that it may meet. Such reactions run where doses overlap, and are only analogues of those on a surface. The reaction was listed by rule, so the same pair may react faster in another way, and its molecules may never have been made. Each is taken as a monomer, though some, such as BH3 and many of Al's, dimerise. Formulas show which atoms are joined, and no multiple bonds.", "method": {"program": "PySCF 2.15.1, in Gaussian basis sets with density fitting. Elements beyond Kr have scalar-relativistic core potentials, and lighter ones no relativity.", "search": "The learned potential OrbMol-v2 searched each molecule's shapes, conformers and spins. It sought the path from random guesses with the bonds half made, and by drawing the free molecules together, and followed each saddle down on both sides. Isomers of one complex are taken to interconvert freely.", "structures": "The lowest few forms of each molecule and the lowest path's saddles were relaxed in ωB97X-D3(BJ), in def2-TZVP with def2-SVP on C and H. So were that path's intermediates, and the reactants' complex and the deepest one where the potential binds them by over 34 kJ/mol, in one whole spin. That functional also gave the harmonic vibrations (by finite differences), the dipoles, the Mayer bond orders and the Hirshfeld charges, whose free atoms are spherical, spin-restricted Hartree–Fock ones.", "energies": "Single points on those structures in def2-TZVPD, with no counterpoise correction. ωB97M-V is the main method, and each molecule has the spin that is lowest in it. Open shells are unrestricted, and so is a singlet saddle, pair's complex or molecule with a partly filled d shell, where ωB97X-D3(BJ) finds that lower. Those states were tested for stability only in that functional, from which the others start. The d⁰ molecules of Cr, Ru and Os were tested too, unless a doubt says otherwise, but are taken as open shells only where all four functionals prefer that by 8 kJ/mol or more, since exact exchange favours it. Other singlet molecules are restricted and untested. r²SCAN has no exact exchange, and usually puts barriers too low. Spin–orbit coupling is left out, but for the levels of free O, OH and halogen atoms, which are from separate first-order PBE0 runs in our DFT code.", "CCSD(T)": "On restricted Hartree–Fock orbitals with a frozen core, in def2-TZVPP, plus MP2's change on going to def2-QZVPP. It isn't extrapolated to a complete basis. Transition metals' outer s and p shells, and the d shells of Ga to Br and In to I, are correlated in these valence bases with no counterpoise correction, which overbinds their saddles and complexes (by up to 26 kJ/mol, or 39%, in a few tests in MP2).", "thermal_terms": "Ideal gases at 1 bar, of rigid rotors with unscaled harmonic vibrations, each in one conformer. The entropy of modes under about 100 cm⁻¹ is damped by Grimme's formula. All the methods share these terms."}, "known_errors": ["Against measurements on small molecules, ωB97M-V missed three of our five marks. Its reaction enthalpies are off by 7 kJ/mol on average (8%) in 27 cases with no transition metal, which passed, and by 20 (24%) in 14 with one, which missed. Its 16 rates of abstraction are off threefold on average, which passed. Its 12 other rates are off twentyfold, and their changes between like cases by 106%, which missed. The worst are its only two of transition metals: Ti(NMe2)4 with NH3 is ten million times too slow, for no known reason, and Fe(CO)4 with H2, which changes spin, 20,000 times too fast. Its 20 activation energies are off by 7 kJ/mol (42%), which missed. In that order CCSD(T), which lacks that Ti case, is off by 6%, 16%, elevenfold, eightfold and 21%. Four more cases have no calculated rate. Nearly all the rates are of silanes and germanes, and none is of Mo, W, Ru, Rh or Ir, nor of an exchange between centres, a silylation, an addition to an oxo or a transfer of O.", "In 47 random cases with a rate, most of them small, a separate search from other random starts gave one over ten times higher in 1 (2%), by 300,000 times, and over ten times lower in 2.", "DFT refines only the potential's lowest saddle for a stage, unless that fails. "], "molecules": {"RuCl2(CO)2": {"spin": "singlet", "charges_e": ["Ru +0.47"], "dipole_D": 1.13, "symmetry_number": 2}, "SiH2Cl2": {"spin": "singlet", "reacting_bonds": ["Si–H 1.47 Å, order 0.94"], "charges_e": ["Si +0.35"], "dipole_D": 1.23, "symmetry_number": 2}, "RuH(SiHCl2)Cl2(CO)2": {"spin": "singlet", "reacting_bonds": ["Ru–Si 2.38 Å, order 0.84", "Ru–H 1.57 Å, order 0.81"], "charges_e": ["Ru +0.31"], "dipole_D": 4.25, "symmetry_number": 1}}, "the_parted_bond_in_the_product": "Si–H 3.59 Å, order 0.00", "of_which_zero_point_kJ_mol": 4.1, "reaction_entropy_at_298_K_J_mol_K": -173.9, "paths": [{"whole_spin": "singlet", "tries": 240, "path": "None was found, which doesn't show that the reaction is slow.", "lowest_complexes_found": [{"what": "an intermediate with both the old and the new bonds", "enthalpy_over_the_free_reactants_at_298_K_kJ_mol": {"ωB97M-V": -86.3, "PW6B95-D3(BJ)": -78.1, "PBE0-D3(BJ)": -75.7, "r²SCAN-D4": -66.4, "range": "19.9 kJ/mol, 26% of their mean size", "signs": "agree"}, "entropy_at_298_K_J_mol_K": -178.0, "parting": ["Si–H 1.65 Å, order 0.54"], "forming": ["Ru–Si 2.39 Å, order 0.49", "Ru–H 1.70 Å, order 0.39"], "other_bonds_between_the_two": ["Ru–Cl 2.55 Å, order 0.34", "Cl–Si 2.87 Å, order 0.19"], "charge_on_the_first_reactants_atoms_e": -0.15}, {"what": "the reactants' complex", "enthalpy_over_the_free_reactants_at_298_K_kJ_mol": {"ωB97M-V": -67.2, "PW6B95-D3(BJ)": -62.0, "PBE0-D3(BJ)": -61.2, "r²SCAN-D4": -51.9, "range": "15.3 kJ/mol, 25% of their mean size", "signs": "agree"}, "entropy_at_298_K_J_mol_K": -163.1, "parting": ["Si–H 1.46 Å, order 0.95"], "forming": ["Ru–Si 3.64 Å, order 0.00", "Ru–H 3.72 Å, order 0.00"], "other_bonds_between_the_two": ["Ru–Cl 2.47 Å, order 0.41", "Cl–Si 2.98 Å, order 0.16"], "charge_on_the_first_reactants_atoms_e": -0.11}]}], "doubts": ["Some of these results are doubtful; see the notes after them."], "notes_on_the_results": {"doubts": ["In ωB97X-D3(BJ) RuH(SiHCl2)Cl2(CO)2 has a singlet form at least 61 kJ/mol lower, in which a new Cl–Si bond has formed, so it may not last."]}, "run_times": ["search over shapes, conformers and spins, with the learned potential OrbMol-v2, 3 runs (5 to 12 atoms): 13 to 82 s each on 4 vCPUs (AMD EPYC, Intel Xeon).", "ωB97X-D3(BJ) relaxations and vibrations, and single points in four functionals, in PySCF, 4 runs (7 to 12 atoms): 1,594 to 4,048 s each on 16 vCPUs (AMD EPYC, Intel Xeon).", "ωB97X-D3(BJ) relaxations and vibrations, and single points in four functionals, in PySCF (5 atoms): 66 s on 4 vCPUs (AMD EPYC).", "search for a reaction's path, with the learned potential OrbMol-v2, 2 runs (12 atoms): 285 to 544 s each on 16 vCPUs (AMD EPYC).", "ωB97X-D3(BJ) relaxation of a complex, its vibrations, and single points in four functionals, in PySCF, 2 runs (12 atoms): 1,139 to 1,279 s each on 16 vCPUs (AMD EPYC).", "CCSD(T) in a triple-zeta basis, and MP2 in that and a quadruple-zeta one, in PySCF (7 atoms): 521 s on 16 vCPUs (AMD EPYC).", "CCSD(T) in a triple-zeta basis, and MP2 in that and a quadruple-zeta one, in PySCF (5 atoms): 63 s on 4 vCPUs (AMD EPYC).", "search for forms with the ligands in other places, with the learned potential OrbMol-v2 (12 atoms): 60 s on 4 vCPUs (AMD EPYC).", "CCSD(T) in a triple-zeta basis, and MP2 in that and a quadruple-zeta one, in PySCF (12 atoms): 6,500 s on 32 vCPUs (AMD EPYC)."]}